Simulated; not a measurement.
{"title": "Diffusion of Mg through MoP, as an interstitial", "series": ["Guests in MoP, between the sites", "Mg in conducting borides, oxides and phosphides, between the sites"], "method": "Plane-wave PAW DFT in our DFT code, in a neutral periodic cell of the ideal crystal, of fixed size, at 0 K, with no zero-point energy or spin–orbit coupling. The learned potential PET-OMat-S 1.0 proposed starting structures, and gives none of the values. r²SCAN relaxed them with quicker settings: a 2×2×2 k-mesh, a smearing of 0.2 eV, coarser grids, larger cores for a host's late metals, and plane waves that fade out around 390 eV. r²SCAN's energies are single points at those structures, on a 5×5×5 mesh (interpolated from a coarser one) with that cutoff at 450 eV and a search for lower electronic and magnetic states, and are extrapolated from a smearing of 0.1 eV to none. PBEsol, RPBE and optB86b-vdW gave single points on the coarse mesh, with spin only where r²SCAN has moments and with those structures stretched to each one's own lattice, and take r²SCAN's correction for the mesh.", "search": "The potential found 8 forms and tried 52 paths between them. r²SCAN then made 24 relaxations, screened the saddles that could matter by single points, and made 11 climbing-image elastic bands, from bent starts. No saddle's vibrations were calculated. The search lets the guest push out a host atom that stays near, but adds no other defect to the ideal crystal. This is diffusion through the perfect lattice, while in a real film grain boundaries are often much faster.", "definitions": "The migration barrier is the highest saddle of the lowest path found on which the guest can travel without end, over the defect's lowest form. The highest saddle over the guest's own element is the solution energy plus the barrier. The guest comes from hexagonal close-packed Mg. A relaxation volume is by how much the defect would swell the crystal at a fixed shape (which the bulk modulus also assumes), and directions are on the conventional cell's three axes.", "known_errors": "Interstitials' barriers in compounds haven't been checked against measurements. In tests, a final mesh 1.6 times as dense moved 9 barriers by 0.01 eV on average (0.4% of their size, and 0.03 eV at most), and 21 vacancies' formation energies by 0.03 eV on average (1.4% of their size, and 0.13 eV at most). Cells of twice the size moved 14 barriers by 0.09 eV on average (3.0% of their size, and 0.39 eV at most), and 12 vacancies' formation energies by 0.07 eV on average (2.3% of their size, and 0.29 eV at most). VASP in our DFT code's place moved 7 barriers by 0.01 eV on average (0.3% of their size, and 0.02 eV at most), and 4 vacancies' formation energies by 0.01 eV on average (0.3% of their size, and 0.02 eV at most). The search can miss a lower path or form. Of 53 routes that a test searched again, twice as hard and with other potentials, 4 ended with a saddle or a resting form over 0.1 eV lower, and 2 with one that much higher, by up to 23% of the barrier. ", "host": {"name": "MoP", "structure": "WC type", "space_group": "P-6m2 (187)", "r²SCAN lattice constants, Å": [3.236, 3.236, 3.181], "r²SCAN bulk modulus, GPa": 233, "supercell": "128 sites, at least 12.73 Å from their images", "formation energy, eV per atom": {"r²SCAN": -0.71, "PBEsol": -0.76, "RPBE": -0.63, "optB86b-vdW": -0.69}, "r²SCAN mean Bader charges, e": {"Mo": 0.81, "P": -0.81}, "r²SCAN chemical potentials, in eV from the pure elements'": {"Mo-rich": {"Mo": 0.0, "P": -1.41}, "P-rich": {"Mo": -1.41, "P": 0.0}}}, "values": {"migration barrier, eV": {"r²SCAN": 1.08, "PBEsol": 0.93, "RPBE": 0.91, "optB86b-vdW": 1.05}, "solution energy, eV": {"r²SCAN": 5.83, "PBEsol": 6.02, "RPBE": 5.83, "optB86b-vdW": 5.75}, "highest saddle over the guest's own element, eV": {"r²SCAN": 6.91, "PBEsol": 6.95, "RPBE": 6.74, "optB86b-vdW": 6.81}, "directions": "That barrier is for travel within the (0 0 1) plane or any equivalent.", "migration barrier in all three dimensions, eV": {"r²SCAN": 1.61, "PBEsol": 1.5, "RPBE": 1.39, "optB86b-vdW": 1.44}, "agreement": "r²SCAN, PBEsol, RPBE and optB86b-vdW put the migration barrier from 0.91 to 1.08 eV, a spread of 16% of r²SCAN's value."}, "rates": {"about": "Each is log₁₀ of a rate in s⁻¹, as ν exp(−E/kT) with that functional's energy. ν is 8.8 THz, the frequency in a sine-shaped well of the limiting hop's r²SCAN height, length and mass. That leaves out the entropy and the number of equivalent hops, which can add two or more decades, and an error of 0.1 eV is 0.75 decades at 400 °C.", "one interstitial's passages over the highest saddle": {"100 °C": {"r²SCAN": -1.7, "PBEsol": 0.3, "RPBE": 0.6, "optB86b-vdW": -1.3}, "400 °C": {"r²SCAN": 4.8, "PBEsol": 6.0, "RPBE": 6.1, "optB86b-vdW": 5.0}, "800 °C": {"r²SCAN": 7.9, "PBEsol": 8.6, "RPBE": 8.6, "optB86b-vdW": 8.0}}}, "the lowest form, in r²SCAN": {"form": "The guest lies off the sites, 1.87 Å from the nearest.", "guest's nearest atoms' distances, Å": {"P": [2.17, 2.17, 2.17], "Mo": [2.53, 2.53, 2.53, 2.53, 2.53, 2.53]}, "guest's Bader charge, e": 1.54, "guest's Bader volume, Å³": 3.9, "guest's moment, μB": 0.0, "relaxation volume, Å³": 16.9, "atoms around the guest (x y z from it, Å)": "P 1.88 1.09 0.00; P 0.00 -2.17 0.00; P -1.88 1.09 0.00; Mo 1.69 -0.97 1.61; Mo 1.69 -0.97 -1.61; Mo -1.69 -0.97 1.61; Mo 0.00 1.95 1.61; Mo -1.69 -0.97 -1.61; Mo 0.00 1.95 -1.61"}, "the highest saddle, in r²SCAN": {"on a hop in which": "an atom of P moves 1.48 Å", "that atom's nearest atoms' distances, Å": {"Mg": [2.31], "Mo": [2.32, 2.32, 2.39, 2.4], "P": [2.43, 2.5]}, "guest's nearest atoms' distances, Å": {"P": [2.26, 2.31, 2.31], "Mo": [2.46, 2.46, 2.53, 2.53, 2.76, 2.77]}, "guest's Bader charge, e": 1.53, "guest's Bader volume, Å³": 4.3, "guest's moment, μB": 0.0, "relaxation volume, Å³": 17.7, "atoms around the guest (x y z from it, Å)": "P -2.11 0.82 0.00; P -0.36 -2.28 -0.01; P 2.31 0.14 0.01; Mo -0.41 1.76 1.67; Mo -0.40 1.76 -1.68; Mo 1.38 -1.34 1.64; Mo 1.38 -1.33 -1.65; Mo -1.95 -1.15 1.59; Mo -1.95 -1.15 -1.60; P 1.27 0.71 3.14; P 1.27 0.71 -3.15"}, "path": {"about": "Energies here are r²SCAN's with the quicker settings, over form A, which is the lowest with the final ones. These hops can be repeated without end, and each round advances the guest by 3.24 Å along [1 1 0] on average.", "forms": {"A": {"energy, eV": 0.0, "form": "The guest lies off the sites, 1.87 Å from the nearest."}, "B": {"energy, eV": 0.89, "form": "The guest lies off the sites, 1.06 Å from the nearest. Empty or shared site: P (1.1 Å from the guest). An atom of P (2.3 Å from the guest) lies off the sites, 2.25 Å from an atom of P."}}, "hops": [{"from": "A", "to": "B", "in which": "an atom of P moves 1.48 Å", "top, eV": 1.08}, {"from": "B", "to": "B", "in which": "the guest moves 1.76 Å", "top, eV": 1.06}, {"from": "B", "to": "A", "in which": "an atom of P moves 1.48 Å", "top, eV": 1.08}]}, "run_times": ["r²SCAN relaxation of the perfect supercell, in our DFT code (128 atoms): 72 s on 16 vCPUs (AMD EPYC).", "r²SCAN single points at the full cutoff, on the fine mesh with a search for lower electronic states, and on the coarse mesh, in our DFT code (128 atoms): 1,116 s on 16 vCPUs (Intel Xeon).", "single points in PBEsol, RPBE, optB86b-vdW, in our DFT code (128 atoms): 131 s on 8 vCPUs (AMD EPYC).", "relaxations of a reference crystal or molecule in each functional, in our DFT code, 8 runs (1 to 8 atoms): 5 to 62 s each on 8 vCPUs (AMD EPYC).", "a search for forms and paths with the learned potential PET-OMat-S 1.0, which only proposes structures (129 atoms): 626 s on 8 vCPUs (Intel Xeon).", "a stretch of the search for the lowest path, which is many r²SCAN relaxations and elastic bands, in our DFT code (129 atoms): 355 s on one H100.", "r²SCAN single points at the full cutoff, on the fine mesh with a search for lower electronic states, and on the coarse mesh, in our DFT code, 4 runs (129 atoms): 34 to 69 s each on one H100.", "single points in PBEsol, RPBE, optB86b-vdW, in our DFT code (129 atoms): 25 s on one H100."]}